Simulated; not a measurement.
{"formula": "RaGa2As2O7", "space_group": "R32", "property": "orbital make-up of the electronic states", "method": {"name": "r²SCAN, with Löwdin's projections of the states", "program": "our DFT code", "known_error": "In our tests on 61 crystals, our DFT code and VASP agreed within 0.05 eV on a centre and 1 point on a share nine times in ten, but another choice of orbitals often changes a share by 10 to 60% of itself, and typically moves a centre by 0.1 eV, or by 0.3 for an early metal's d and 0.7 for a metal's p."}, "notes": ["Our DFT code projects the states on free atoms' orbitals, made orthogonal by Löwdin's method, and our own script averages over energy, so counts and shares are approximate.", "A shell's centre is the mean energy of the middle 80% of its filled states, over all its element's atoms, and its marks are the means around their 10% and 90% points. Its count includes its share of the bonds, so a formally empty shell has one too.", "What a shell has below the lowest energy that is counted, as in the 2s bands of N, O and F, is left out, so its count can be short.", "Energies are from the valence-band top, and states are counted down to −12 eV, or −17 for Ga 4s and As 4s. A shell may have gaps between its marks, so its centre is a mean and needn't be a level. Weight in a distant band can pull a mark far out, and the centre too.", "The shares of the highest filled and the lowest empty state are means over any states that are degenerate with them. Those within 0.3 eV can differ, since a flatter band nearby can outweigh that state.", "The rest of the states lies in shells that aren't named, such as most elements' outer s, or in no orbital, as between the atoms. Most metals' empty p shells aren't projected on, so their neighbours' counts and shares take in part of that weight.", "The empty d shell of Ra is projected on for the shares, and not for the counts.", "The d shell of Ra is wide enough to take in part of the neighbours' states, so its weight in the filled states can be too high.", "The values leave out spin–orbit coupling.", "The remaining notes are on the crystal's structure and ground state.", "Nearly all the compounds of Ra from which the hull is built are copies of like elements' compounds, so a missing competing phase is likelier than usual.", "The gap in r²SCAN is typically 20 to 30% too narrow, by our tests."], "values": {"filled_shells": {"Ga 4s": {"electrons_per_atom": 0.5, "centre_eV": -6.06, "lower_mark_eV": -8.6, "upper_mark_eV": -4.0}, "Ga 4p": {"electrons_per_atom": 0.8, "centre_eV": -3.58, "lower_mark_eV": -6.4, "upper_mark_eV": -1.6}, "As 4s": {"electrons_per_atom": 1.3, "centre_eV": -6.53, "lower_mark_eV": -9.7, "upper_mark_eV": -0.2}, "As 4p": {"electrons_per_atom": 1.7, "centre_eV": -3.37, "lower_mark_eV": -5.4, "upper_mark_eV": -0.2}, "O 2p": {"electrons_per_atom": 5.0, "centre_eV": -2.61, "lower_mark_eV": -6.0, "upper_mark_eV": -0.6}}, "shares_within_0.3_eV_of_the_valence_band_top_percent": {"O 2p": 60, "As 4p": 20, "As 4s": 15, "Ra 6d": 2, "the rest": 3}, "shares_within_0.3_eV_of_the_conduction_band_bottom_percent": {"As 4p": 39, "O 2p": 17, "Ra 6d": 11, "Ga 4s": 8, "Ga 4p": 4, "As 4s": 1, "the rest": 20}, "shares_of_the_highest_filled_state_percent": {"O 2p": 60, "As 4s": 19, "As 4p": 18, "Ga 4p": 1, "the rest": 3}, "shares_of_the_lowest_empty_state_percent": {"As 4p": 42, "O 2p": 17, "Ra 6d": 13, "Ga 4s": 6, "Ga 4p": 5, "the rest": 18}}, "structure": {"cell": {"a": 5.404, "c": 25.372}, "sites": [["Ra", "3a", 0, 0, 0], ["Ga", "6c", 0, 0, 0.4306], ["As", "6c", 0, 0, 0.2299], ["O", "3b", 0, 0, 0.5], ["O", "18f", 0.0181, 0.4375, 0.9329]], "relaxed_in": "r²SCAN", "starting_structure": "a guess, made by putting other elements into another crystal's structure, with its cell estimated from like compounds, by learned potentials and a fit to DFT's volumes"}, "ground_state": {"method": "r²SCAN", "program": "our DFT code", "energy_above_hull_meV_per_atom": 0, "magnetic_order": "none"}, "run_times": {"this_property": ["Our DFT code, r²SCAN single point with density of states, 2 runs (12 atoms, 6×6×6 k-mesh, 12×12×12 k-mesh for the density of states): 45 to 56 s each on 16 vCPUs (Intel Xeon).", "Of these, the runs added for the analysis of the shells (methods run: r²SCAN) used 12 vCPU-minutes.", "Of these, the runs added for the analysis of the band edges (methods run: r²SCAN) used 15 vCPU-minutes.", "A calculation may also rest on runs that weren't added for it."]}}